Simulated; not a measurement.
{"material": "A monolayer of NbOI₂, of NbOI₂'s type, with added electrons or holes", "series": ["A monolayer of NbOI₂, of NbOI₂'s type: the density of added electrons changes"], "method": "Plane-wave PAW DFT in VASP, for free-standing layers, in r²SCAN+rVV10, PBEsol and PBEsol with spin–orbit coupling at 700 eV and 22×12 k-points. Each method's structures were relaxed with no field or carriers, and their atoms are held, so only the electrons respond. Electrons are added, or for a negative density taken away, with Fermi–Dirac fillings at 300 K and a truncated Coulomb interaction. So their field is the same on both sides, as between two distant, equal gates. A point is null where that field would pull the electrons out into the vacuum. Energies are the electrons' free energies. There is no magnetism, and spin–orbit coupling only where it's named, though it can decide which valleys the carriers fill. VASP's BRMIX warning comes at the first mixing, since the runs start from neutral atoms. At +1 and +3×10¹³ electrons/cm² the carriers can fill light pockets, so all but the energies are from 42×22 k-points. Each layer's type of structure is assumed, and it may never have been made in that form. The FFT grids are set by hand, so that compared runs share them, and VASP warns wherever one is under its accurate size.", "definitions": "The layer has metal–oxygen chains along x, which halogens bridge along y, in a rectangular cell of 8 atoms. Its polar shift is the metals' along x, from midway between their oxygens. The pairing is the difference between the long and short metal–metal distances along y. The top of the reversal is the highest point of the path by which every cell reverses at once, with the lattice held and with no field or carriers. The opposite polarity is the polar form's mirror image, with the same values. Each list runs over the stated points.", "known_errors": ["The response to carriers wasn't checked against measurements in these layers.", "With the atoms held, the lattice's own response is missing."], "doubts": ["Some of these results are doubtful; see the notes after them."], "added_electrons_1e13_per_cm2": [-10, -3, -1, 0, 1, 3], "polar form": {"Fermi_level_over_the_carriers'_band_edge_meV": {"r²SCAN+rVV10": [-40.0, 3.0, 36.0, null, 7.0, 55.0], "PBEsol": [-46.0, 3.0, 35.0, null, 62.0, 131.0], "PBEsol with spin–orbit coupling": [-119.0, -33.0, 10.0, null, null, null]}}, "energies_meV_per_cell": {"the top of the reversal over the polar form": {"r²SCAN+rVV10": [13.01, 11.76, 11.38, 11.19, 9.03, 4.81], "PBEsol": [0.63, 0.43, 0.35, 0.31, -0.23, -1.2]}}, "r²SCAN+rVV10_structure_of_the_polar_form": {"cell_A": [[3.8938, 0.0, 0.0], [0.0, 7.5112, 0.0], [0.0, 0.0, 19.0]], "fractional_positions": {"Nb": "0.0361 0.7924 0.5000; 0.0361 0.2076 0.5000", "O": "0.5084 0.7883 0.5000; 0.5084 0.2117 0.5000", "I": "0.0057 0.0000 0.6209; 0.0057 0.0000 0.3791; 0.0007 0.5000 0.5991; 0.0007 0.5000 0.4009"}}, "notes_on_the_results": {"doubts": ["In PBEsol with spin–orbit coupling some points have only their energies. Its carriers need a finer k-mesh, on which spinors would take too much memory.", "No result for LDA: The layer has no stable polar form with a known path of reversal."]}, "run_times": ["r²SCAN+rVV10 relaxation in VASP, 5 runs (8 atoms): 336 to 1,847 s each on 32 vCPUs (AMD EPYC, Intel Xeon).", "r²SCAN+rVV10 relaxation in VASP, 3 runs (8 atoms): 365 to 420 s each on 16 vCPUs (Intel Xeon).", "r²SCAN+rVV10 elastic band in VASP, 3 runs (8 atoms): 1,994 to 2,532 s each on 32 vCPUs (AMD EPYC).", "r²SCAN+rVV10 single point with carriers in VASP, 14 runs (8 atoms): 618 to 4,321 s each on 32 vCPUs (AMD EPYC, Intel Xeon).", "PBEsol relaxation in VASP, 3 runs (8 atoms): 375 to 1,890 s each on 8 vCPUs (AMD EPYC).", "PBEsol relaxation in VASP, 3 runs (8 atoms): 764 to 991 s each on 16 vCPUs (AMD EPYC).", "PBEsol elastic band in VASP, 2 runs (8 atoms): 1,498 to 1,869 s each on 32 vCPUs (AMD EPYC, Intel Xeon).", "PBEsol single point with carriers in VASP, 14 runs (8 atoms): 281 to 2,228 s each on 32 vCPUs (AMD EPYC, Intel Xeon).", "PBEsol single point with carriers and spin–orbit coupling in VASP, 6 runs (8 atoms): 2,630 to 21,295 s each on 32 vCPUs (AMD EPYC).", "LDA relaxation in VASP, 3 runs (8 atoms): 433 to 2,030 s each on 8 vCPUs (AMD EPYC)."]}